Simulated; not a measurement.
{"series": "Wet etching by OH⁻, with 3 further water molecules: Si–OSiH₃, with OSiH₃ or H on the centre", "what_changes": "the number of H groups on the centre", "about": "These values are gathered from the members' own records, and the series may have further members that aren't given here. A pair of members is compared in the methods that have both. The methods disagree on it if two put it in opposite orders, each by more than any stated margin, and it's otherwise too close to tell if one is within that margin. Signs are counted likewise. A percentage is null where the mean size is within the margin. Agreement between methods doesn't show that they're right.", "quantities": [{"quantity": "the free-energy barrier at 25 °C, in kJ/mol, as the largest rise from the separate reactants, their complex or an intermediate", "methods_and_checks": ["Each cluster is a free molecule, whose name gives the bond that breaks after a dash, or as atoms 1 and 2 of its SMILES, and one step's rate isn't a film's etch rate. The functionals' values are def2-TZVPD single points by PySCF 2.15.1, in SMD water unless another continuum is named, on B3LYP-D4's structures, which a learned potential proposed, and with B3LYP-D4's vibrations. Any CCSD(T) is Psi4 1.11's DLPNO, with MP2's correction to the basis limit and ωB97M-V's solvation. The separate reactants are the cluster alone, and the etchant with its waters, each at 1 mol/L but for water, which is pure. Every method's barrier is along the path whose top is the lowest found by ωB97M-V, though it may start from a minimum beside that path, and every method's highest free energy is on that same path, which needn't be the lowest by the other methods. These calculations missed their check against measurements. ωB97M-V's barriers are 13 kJ/mol (17%) off on average for molecules in water, and order 49 of 53 clearly different pairs rightly, but its differences are about as far off as the measured ones are large. Against films' etch rates it's 27 kJ/mol (30%) off for Si, Ge and their compounds, and 44 (54%) too low for metals' oxides. It orders only 24 of 35 clear pairs of films rightly, and wrongly makes nitride faster than silica in dilute HF, and Ge slower than Si in H₂O₂.", "Water's own path also runs in such a bath, so a barrier above water's doesn't mean that this etchant slows the step."], "members": [{"member": "Si(OSiH₃)₃–OSiH₃", "note": "Associative.", "ωB97M-V": 54.2, "PBE0-D3(BJ)": 63.3, "r²SCAN-D4": 52.7, "LC-ωPBE-D3(BJ)": 62.9, "ωB97M-V in C-PCM": 53.9}, {"member": "SiH(OSiH₃)₂–OSiH₃", "note": "Associative.", "ωB97M-V": 38.7, "PBE0-D3(BJ)": 44.3, "r²SCAN-D4": 36.7, "LC-ωPBE-D3(BJ)": 46.0, "ωB97M-V in C-PCM": 39.7}, {"member": "SiH₂(OSiH₃)–OSiH₃", "note": "Associative.", "ωB97M-V": 40.1, "PBE0-D3(BJ)": 42.4, "r²SCAN-D4": 36.5, "LC-ωPBE-D3(BJ)": 43.7, "CCSD(T)": 48.1, "ωB97M-V in C-PCM": 44.2}, {"member": "SiH₃–OSiH₃", "note": "Associative.", "ωB97M-V": 32.0, "PBE0-D3(BJ)": 30.7, "r²SCAN-D4": 28.4, "LC-ωPBE-D3(BJ)": 33.8, "CCSD(T)": 38.3, "ωB97M-V in C-PCM": 30.6}], "agreement": {"margin": 4.0, "all methods": {"on_each_member's_sign": {"agree": 4, "disagree": 0}, "on_each_pair's_order": {"agree": 5, "disagree": 0, "too_close_to_tell": 1}}, "PBE0-D3(BJ) against ωB97M-V": {"on_each_member's_sign": {"agree": 4, "disagree": 0}, "on_each_pair's_order": {"agree": 5, "disagree": 0, "too_close_to_tell": 1}, "mean_difference": 3.92, "mean_absolute_difference_as_percent_of_the_mean_size": 11.1, "mean_absolute_difference_in_changes_between_members_as_percent_of_their_mean_size": 50.7}, "r²SCAN-D4 against ωB97M-V": {"on_each_member's_sign": {"agree": 4, "disagree": 0}, "on_each_pair's_order": {"agree": 5, "disagree": 0, "too_close_to_tell": 1}, "mean_difference": -2.68, "mean_absolute_difference_as_percent_of_the_mean_size": 6.5, "mean_absolute_difference_in_changes_between_members_as_percent_of_their_mean_size": 11.6}, "LC-ωPBE-D3(BJ) against ωB97M-V": {"on_each_member's_sign": {"agree": 4, "disagree": 0}, "on_each_pair's_order": {"agree": 5, "disagree": 0, "too_close_to_tell": 1}, "mean_difference": 5.35, "mean_absolute_difference_as_percent_of_the_mean_size": 13.0, "mean_absolute_difference_in_changes_between_members_as_percent_of_their_mean_size": 35.9}, "ωB97M-V in C-PCM against ωB97M-V": {"on_each_member's_sign": {"agree": 4, "disagree": 0}, "on_each_pair's_order": {"agree": 5, "disagree": 0, "too_close_to_tell": 1}, "mean_difference": 0.85, "mean_absolute_difference_as_percent_of_the_mean_size": 4.1, "mean_absolute_difference_in_changes_between_members_as_percent_of_their_mean_size": 26.2}, "CCSD(T) against ωB97M-V": {"on_each_member's_sign": {"agree": 2, "disagree": 0}, "on_each_pair's_order": {"agree": 1, "disagree": 0}, "mean_difference": 7.15, "mean_absolute_difference_as_percent_of_the_mean_size": 19.8, "mean_absolute_difference_in_changes_between_members_as_percent_of_their_mean_size": 21.0}}}, {"quantity": "the path's highest free energy above the separate reactants at 25 °C, in kJ/mol", "methods_and_checks": ["Each cluster is a free molecule, whose name gives the bond that breaks after a dash, or as atoms 1 and 2 of its SMILES, and one step's rate isn't a film's etch rate. The functionals' values are def2-TZVPD single points by PySCF 2.15.1, in SMD water unless another continuum is named, on B3LYP-D4's structures, which a learned potential proposed, and with B3LYP-D4's vibrations. Any CCSD(T) is Psi4 1.11's DLPNO, with MP2's correction to the basis limit and ωB97M-V's solvation. The separate reactants are the cluster alone, and the etchant with its waters, each at 1 mol/L but for water, which is pure. Every method's barrier is along the path whose top is the lowest found by ωB97M-V, though it may start from a minimum beside that path, and every method's highest free energy is on that same path, which needn't be the lowest by the other methods. These calculations missed their check against measurements. ωB97M-V's barriers are 13 kJ/mol (17%) off on average for molecules in water, and order 49 of 53 clearly different pairs rightly, but its differences are about as far off as the measured ones are large. Against films' etch rates it's 27 kJ/mol (30%) off for Si, Ge and their compounds, and 44 (54%) too low for metals' oxides. It orders only 24 of 35 clear pairs of films rightly, and wrongly makes nitride faster than silica in dilute HF, and Ge slower than Si in H₂O₂.", "Water's own path also runs in such a bath, so a barrier above water's doesn't mean that this etchant slows the step."], "members": [{"member": "Si(OSiH₃)₃–OSiH₃", "ωB97M-V": 54.2, "PBE0-D3(BJ)": 63.3, "r²SCAN-D4": 52.7, "LC-ωPBE-D3(BJ)": 62.9, "ωB97M-V in C-PCM": 53.9}, {"member": "SiH(OSiH₃)₂–OSiH₃", "ωB97M-V": 38.7, "PBE0-D3(BJ)": 44.3, "r²SCAN-D4": 36.7, "LC-ωPBE-D3(BJ)": 46.0, "ωB97M-V in C-PCM": 39.7}, {"member": "SiH₂(OSiH₃)–OSiH₃", "ωB97M-V": 40.1, "PBE0-D3(BJ)": 42.4, "r²SCAN-D4": 36.5, "LC-ωPBE-D3(BJ)": 43.7, "CCSD(T)": 48.1, "ωB97M-V in C-PCM": 44.2}, {"member": "SiH₃–OSiH₃", "ωB97M-V": 32.0, "PBE0-D3(BJ)": 30.7, "r²SCAN-D4": 28.4, "LC-ωPBE-D3(BJ)": 33.8, "CCSD(T)": 38.3, "ωB97M-V in C-PCM": 30.6}], "agreement": {"margin": 4.0, "all methods": {"on_each_member's_sign": {"agree": 4, "disagree": 0}, "on_each_pair's_order": {"agree": 5, "disagree": 0, "too_close_to_tell": 1}}, "PBE0-D3(BJ) against ωB97M-V": {"on_each_member's_sign": {"agree": 4, "disagree": 0}, "on_each_pair's_order": {"agree": 5, "disagree": 0, "too_close_to_tell": 1}, "mean_difference": 3.92, "mean_absolute_difference_as_percent_of_the_mean_size": 11.1, "mean_absolute_difference_in_changes_between_members_as_percent_of_their_mean_size": 50.7}, "r²SCAN-D4 against ωB97M-V": {"on_each_member's_sign": {"agree": 4, "disagree": 0}, "on_each_pair's_order": {"agree": 5, "disagree": 0, "too_close_to_tell": 1}, "mean_difference": -2.68, "mean_absolute_difference_as_percent_of_the_mean_size": 6.5, "mean_absolute_difference_in_changes_between_members_as_percent_of_their_mean_size": 11.6}, "LC-ωPBE-D3(BJ) against ωB97M-V": {"on_each_member's_sign": {"agree": 4, "disagree": 0}, "on_each_pair's_order": {"agree": 5, "disagree": 0, "too_close_to_tell": 1}, "mean_difference": 5.35, "mean_absolute_difference_as_percent_of_the_mean_size": 13.0, "mean_absolute_difference_in_changes_between_members_as_percent_of_their_mean_size": 35.9}, "ωB97M-V in C-PCM against ωB97M-V": {"on_each_member's_sign": {"agree": 4, "disagree": 0}, "on_each_pair's_order": {"agree": 5, "disagree": 0, "too_close_to_tell": 1}, "mean_difference": 0.85, "mean_absolute_difference_as_percent_of_the_mean_size": 4.1, "mean_absolute_difference_in_changes_between_members_as_percent_of_their_mean_size": 26.2}, "CCSD(T) against ωB97M-V": {"on_each_member's_sign": {"agree": 2, "disagree": 0}, "on_each_pair's_order": {"agree": 1, "disagree": 0}, "mean_difference": 7.15, "mean_absolute_difference_as_percent_of_the_mean_size": 19.8, "mean_absolute_difference_in_changes_between_members_as_percent_of_their_mean_size": 21.0}}}]}